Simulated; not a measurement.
{"material": "P6₃/mmc Lu(10-10) on Pnma Sn₂S₃(001)", "family": "metals on semiconductors and insulators", "design": {"substrate": "Sn2S3", "film": "Lu", "fit": 1}, "method": "One abrupt interface between two stoichiometric slabs in vacuum, at 0 K, with the film strained to the substrate. Indices are on the axes of each space group's standard setting. Each crystal was relaxed beforehand in r²SCAN+rVV10 in VASP. The learned potential PET-MAD ranked its faces and endings, and with D3 chose the arrangement, and but for magnetic metals and some other magnets set the film's thinning and inner displacements and each slab's far face, which DFT holds as they are. r²SCAN+rVV10 in our DFT code (PAW, 480 eV, dipole correction) relaxed up to 6 Å on each side of the interface, and the same atoms of each slab alone, for up to three pairs of endings. The values are those of the pair with the highest work of separation less the cost of its two cuts, which is the potential's less what the bare slabs gain in DFT. Band edges are those of the unstrained bulk crystals in HSE06, plus any spin–orbit shift from r²SCAN in VASP, lined up by the atoms' potentials in each slab's middle, and followed to the interface along any field there.", "check_against_measurements": {"summary": "The barriers were compared with published measurements on 249 pairs, whatever face was measured and with a pair's two barriers related by its measured gap, and were 0.45 eV off for electrons and 0.53 for holes (root mean square), with the largest misses on wide gaps. Their differences between two substrates under one metal beat predicting none, though for electrons only narrowly without the gaps of over 5 eV, but those between two metals on one substrate didn't: they were 0.44 eV off against 0.38, though 70% of those measured at 0.2 eV or more had the right sign. The works were compared with those of 62 pairs, mostly from liquid drops on ceramics or glass and then raised by 28% (the median by which the solid metals' calculated surface energies exceed their liquids' measured surface tensions), and were 0.76 J/m² too high on average, most of all on nitrides, SiC and diamond, and their differences were worse than predicting none (1.04 against 0.54 J/m²). The dipole is unchecked. Where two metals' barriers were calculated to differ by 0.65 eV or more, the measured difference was typically a third of that, so a ranking of metals is the calculation's, and may not hold in real contacts. The 25 electron barriers that were calculated at 0.6 eV or less, with 1.5 eV or more for holes, were 0.5 eV too low on average. About a fifth of the library was added after this comparison: most of its magnets, ordered alloys and semimetals, every crystal of over 24 atoms, and those with Pr, Nd or a noble gas. Eleven electron barriers with those metals, seven of them Cr's, were then 0.77 eV off, or 0.43 without Cr on BN, which was 2.2 eV too low. Three more were stopped unfinished.", "properties": {"electron barrier": {"bar": "missed, with an error in a change of substrate of 0.63 eV, against a bar of 0.40 and 1.31 for predicting no change", "least_change_taken_as_resolved": "0.65 eV"}, "hole barrier": {"bar": "missed, with an error in a change of substrate of 0.80 eV, against a bar of 0.40 and 1.71 for predicting no change", "least_change_taken_as_resolved": "0.8 eV"}}, "failed": {"a barrier's change between two metals on one substrate": "an error of 0.44 eV, against a bar of 0.40 and 0.38 for predicting no change", "work of separation": "an error in a change of 1.04 J/m², against a bar of 0.45 and 0.54 for predicting no change"}}, "known_limit": "Against measurements of liquid metals on crystals with a gap, this method's works of separation did worse than predicting no change. They are those of ideal, clean faces, and can be many times the measured ones, above all on diamond, SiC and nitrides. Where our DFT code holds a lanthanide's 4f shell in the core, it uses pslibrary's PAW files with an added f projector. That projector was set by agreement with VASP, so a repeat in VASP isn't wholly independent.", "warnings": ["The 4f electrons of Lu are held in the core, as for a trivalent atom, by pslibrary's PAW files with an added f projector that was set by agreement with VASP.", "Nothing tests how far the two crystals would react in time, or whether this interface could be grown. Other faces, endings or oxygen contents can give very different values."], "caution": "Some of these results are doubtful; see the notes after them.", "substrate": {"formula": "Sn2S3", "space_group": "Pnma", "lattice_lengths_A": [8.954, 3.755, 14.103], "face": "(001)", "cells_in_the_ending": 1, "outer_planes_before_relaxing": "S, Sn at 0.6 Å, S at 1.5 Å, Sn at 2.3 Å", "on_the_relaxed_bare_face": "each element's outermost atom lies at a depth of 0.0 Å for S and 0.7 Å for Sn", "hse06_gap_eV": 1.22, "r2scan_rvv10_gap_without_spin_orbit_coupling_eV": 0.81, "spin_orbit_coupling_included": true, "bare_ionisation_energy_eV": 5.61, "bare_electron_affinity_eV": 4.39}, "film": {"formula": "Lu", "space_group": "P6_3/mmc", "lattice_lengths_A": [3.5, 3.5, 5.46], "face": "(10-10)", "cells_in_the_ending": 1, "outer_planes_before_relaxing": "Lu, Lu at 1.0 Å", "note": "The lattice lengths are the unstrained crystal's, and the bare levels the strained film's.", "bare_work_function_eV": 3.66}, "fit": "7 cells of Lu(10-10) on 4 of Sn₂S₃(001), with [1-21-1] along [1-20], in 134.5 Å² and 216 atoms; the film is strained by +1.9% and −1.3% in the plane and +0.0% along its normal", "values": {"electron_barrier_eV": 0.1, "hole_barrier_eV": 1.12, "work_of_separation_J_per_m2": 3.87, "shortest_distance_across_A": 2.53, "interface_dipole_eV": -0.83}, "standard_errors": {"electron_barrier_eV": 0.2, "hole_barrier_eV": 0.2, "interface_dipole_eV": 0.2}, "definitions": {"electron_barrier_eV": "The substrate's conduction edge less the Fermi level.", "hole_barrier_eV": "The Fermi level less the substrate's valence edge.", "work_of_separation_J_per_m2": "The energy to part the interface into two relaxed slabs, with the film still strained.", "shortest_distance_across_A": "The shortest distance between an atom of the substrate and one of the film.", "interface_dipole_eV": "How far joining raises the film's levels against the substrate's, from where a common vacuum level puts them.", "standard_errors": "Rough allowances for tied endings, a field in a slab, charge in r²SCAN's bands or a semimetal's gap on the k-mesh. They aren't statistical, and leave out the method's own error."}, "search": ["the learned potential PET-MAD, with D3's dispersion, relaxed 32 placings, and has a work of separation of 3.47 J/m² for this one", "Sn₂S₃ ends, before relaxing and in one cell of its face, in S, Sn at 0.6 Å, S at 1.5 Å, Sn at 2.3 Å", "Lu ends, before relaxing and in one cell of its face, in Lu, Lu at 1.0 Å"], "other_endings": [], "bonding": "shortest distance across 2.53 Å (Lu–S, the film's atom first); contacts within 1.17 times their covalent radii and 0.7 Å of both atoms' shortest: Lu–S 32.7 per nm² at 2.53–3.17 Å, Lu–Sn 6.7 per nm² at 2.79–3.21 Å", "structure": {"cell_A": [[7.51, 8.954, 0.0], [-7.51, 8.954, 0.0], [0.0, 0.0, 51.84]], "symbols": "S Sn S Sn S S Sn S Sn S S Sn S Sn S S Sn S Sn S S Sn S Sn S S Sn S Sn S S Sn S Sn S S Sn S Sn S S Sn S Sn S S Sn S Sn S S Sn S Sn S S Sn S Sn S S Sn S Sn S S Sn S Sn S S Sn S Sn S S Sn S Sn S S Sn S Sn S S Sn S Sn S S Sn S Sn S S Sn S Sn S S Sn S Sn S S Sn S Sn S S Sn S Sn S S Sn S Sn S S Sn S Sn S S Sn S Sn S S Sn S Sn S S Sn S Sn S S Sn S Sn S S Sn S Sn S S Sn S Sn S S Sn S Sn S Lu Lu Lu Lu Lu Lu Lu Lu Lu Lu Lu Lu Lu Lu Lu Lu Lu Lu Lu Lu Lu Lu Lu Lu Lu Lu Lu Lu Lu Lu Lu Lu Lu Lu Lu Lu Lu Lu Lu Lu Lu Lu Lu Lu Lu Lu Lu Lu Lu Lu Lu Lu Lu Lu Lu Lu", "substrate_atoms": 160, "positions_from_the_learned_potential_A": [[-0.94, 16.0, 6.69], [4.69, 8.74, 7.41], [-2.82, 13.17, 8.16], [-0.94, 14.8, 8.9], [-0.94, 10.4, 9.67], [4.69, 7.45, 9.7], [-2.82, 11.98, 10.42], [-0.94, 13.62, 11.19], [-0.94, 9.12, 12.07], [-2.82, 10.87, 12.69], [4.69, 6.39, 13.76], [-0.94, 13.6, 14.37], [-0.94, 9.13, 15.25], [4.69, 7.49, 16.02], [-2.82, 11.98, 16.69], [-0.94, 14.89, 16.8], [-0.94, 10.42, 17.48], [4.69, 8.78, 18.25], [-2.82, 13.26, 19.12], [-0.94, 11.51, 19.74], [-0.94, 15.99, 20.81], [4.69, 8.78, 21.43], [-2.82, 13.25, 22.3], [-0.94, 14.9, 23.07], [-0.94, 10.41, 23.74], [4.69, 7.5, 23.85], [-2.82, 11.97, 24.53], [-0.94, 13.61, 25.3], [-0.94, 9.12, 26.17], [-2.82, 10.87, 26.79], [4.69, 6.39, 27.86], [-0.94, 13.6, 28.48], [-1.0, 9.4, 29.16], [4.66, 7.76, 30.03], [-2.99, 11.93, 31.11], [-0.91, 14.59, 31.38], [-1.03, 10.28, 31.54], [4.5, 8.43, 34.15], [-2.72, 13.76, 32.9], [-0.99, 12.08, 34.21], [2.81, 7.04, 6.69], [0.94, 8.74, 7.41], [0.93, 4.22, 8.16], [2.81, 5.85, 8.9], [-4.7, 10.4, 9.67], [0.94, 7.45, 9.7], [0.94, 3.03, 10.42], [2.82, 4.66, 11.19], [-4.69, 9.12, 12.07], [0.94, 1.92, 12.69], [0.94, 6.39, 13.76], [2.82, 4.65, 14.37], [-4.69, 9.13, 15.25], [0.94, 7.49, 16.02], [0.94, 3.02, 16.69], [2.82, 5.93, 16.8], [-4.69, 10.42, 17.48], [0.94, 8.78, 18.25], [0.94, 4.31, 19.12], [-4.69, 11.51, 19.74], [2.82, 7.04, 20.81], [0.94, 8.78, 21.43], [0.94, 4.3, 22.3], [2.82, 5.94, 23.07], [-4.69, 10.41, 23.74], [0.94, 7.5, 23.85], [0.94, 3.01, 24.53], [2.82, 4.65, 25.3], [-4.69, 9.12, 26.17], [0.94, 1.92, 26.79], [0.94, 6.39, 27.86], [2.82, 4.65, 28.48], [-4.64, 9.3, 29.31], [0.92, 7.82, 30.0], [0.93, 2.85, 30.82], [2.75, 6.0, 31.67], [-4.77, 10.19, 31.67], [0.62, 8.25, 34.17], [1.16, 4.38, 32.72], [-3.87, 10.99, 35.44], [-4.7, 7.04, 6.69], [-6.57, 8.74, 7.41], [0.93, 13.17, 8.16], [-4.7, 5.85, 8.9], [2.81, 10.4, 9.67], [0.94, 16.4, 9.7], [0.94, 11.98, 10.42], [2.82, 13.62, 11.19], [2.82, 9.12, 12.07], [0.94, 10.87, 12.69], [0.94, 15.35, 13.76], [2.82, 13.6, 14.37], [2.82, 9.13, 15.25], [0.94, 16.44, 16.02], [0.94, 11.98, 16.69], [-4.69, 5.93, 16.8], [2.82, 10.42, 17.48], [-6.57, 8.78, 18.25], [0.94, 13.26, 19.12], [2.82, 11.51, 19.74], [-4.69, 7.04, 20.81], [-6.57, 8.78, 21.43], [0.94, 13.25, 22.3], [-4.69, 5.94, 23.07], [2.82, 10.41, 23.74], [0.94, 16.45, 23.85], [0.94, 11.97, 24.53], [2.82, 13.61, 25.3], [2.82, 9.12, 26.17], [0.94, 10.87, 26.79], [0.94, 15.35, 27.86], [2.82, 13.6, 28.48], [2.8, 9.26, 29.08], [0.91, 16.65, 30.08], [0.95, 11.69, 30.96], [-4.67, 5.7, 31.06], [2.73, 9.97, 31.73], [0.68, 16.05, 34.06], [1.08, 13.61, 32.72], [2.76, 11.06, 34.34], [-0.94, 7.04, 6.69], [-2.82, 8.74, 7.41], [-2.82, 4.22, 8.16], [-0.94, 5.85, 8.9], [-0.94, 1.44, 9.67], [-2.82, 7.45, 9.7], [4.69, 11.98, 10.42], [-0.94, 4.66, 11.19], [6.57, 9.12, 12.07], [4.69, 10.87, 12.69], [-2.82, 6.39, 13.76], [-0.94, 4.65, 14.37], [6.57, 9.13, 15.25], [-2.82, 7.49, 16.02], [4.69, 11.98, 16.69], [-0.94, 5.93, 16.8], [-0.94, 1.46, 17.48], [-2.82, 8.78, 18.25], [-2.82, 4.31, 19.12], [-0.94, 2.56, 19.74], [-0.94, 7.04, 20.81], [-2.82, 8.78, 21.43], [-2.82, 4.3, 22.3], [-0.94, 5.94, 23.07], [-0.94, 1.45, 23.74], [-2.82, 7.5, 23.85], [4.69, 11.97, 24.53], [-0.94, 4.65, 25.3], [6.57, 9.12, 26.17], [4.69, 10.87, 26.79], [-2.82, 6.39, 27.86], [-0.94, 4.65, 28.48], [6.59, 9.32, 29.21], [-2.76, 7.7, 30.08], [4.68, 11.57, 30.86], [-0.86, 5.72, 31.68], [-0.9, 1.11, 31.69], [-3.27, 7.47, 34.2], [-2.97, 4.51, 32.41], [-1.02, 3.74, 35.37], [1.12, 2.75, 45.15], [1.66, 5.95, 44.16], [-0.48, 2.12, 42.29], [0.05, 5.32, 41.28], [1.02, 2.76, 39.26], [2.0, 5.88, 38.12], [-0.97, 1.45, 36.44], [-0.93, 6.14, 34.35], [-4.24, 6.59, 45.15], [-3.7, 9.79, 44.16], [1.66, 14.91, 42.29], [-5.31, 9.15, 41.28], [-4.34, 6.56, 39.43], [-3.83, 10.09, 38.02], [1.59, 15.01, 36.38], [-5.42, 9.06, 34.76], [5.42, 10.43, 45.15], [-1.56, 4.67, 44.16], [3.81, 9.79, 42.29], [-3.17, 4.04, 41.28], [5.34, 10.44, 39.32], [-1.32, 4.75, 37.96], [3.36, 9.47, 36.32], [3.95, 13.02, 35.36], [0.05, 14.27, 45.15], [-6.92, 8.51, 44.16], [-1.55, 13.63, 42.29], [6.49, 7.87, 41.28], [-0.1, 14.12, 39.02], [-6.82, 8.49, 38.32], [-2.49, 13.07, 36.28], [-1.34, 16.15, 35.53], [2.2, 9.15, 45.15], [2.73, 12.35, 44.16], [0.59, 8.51, 42.29], [1.12, 11.71, 41.28], [2.14, 9.13, 39.37], [2.8, 12.43, 38.41], [0.28, 8.14, 36.77], [0.86, 11.79, 35.88], [-3.17, 12.99, 45.15], [4.88, 7.23, 44.16], [2.74, 3.4, 42.29], [3.27, 6.59, 41.28], [-3.21, 12.97, 39.47], [4.92, 7.27, 38.45], [1.53, 3.55, 35.88], [2.69, 6.58, 34.45], [-1.02, 7.87, 45.15], [-0.49, 11.07, 44.16], [-2.63, 7.23, 42.29], [-2.1, 10.43, 41.28], [-1.11, 7.8, 39.53], [-0.6, 10.85, 38.49], [-2.92, 7.32, 36.79], [-1.74, 9.62, 34.56]], "relaxed_positions_A": [[-0.94, 16.0, 6.69], [4.69, 8.74, 7.41], [-2.82, 13.17, 8.16], [-0.94, 14.8, 8.9], [-0.94, 10.4, 9.67], [4.69, 7.45, 9.7], [-2.82, 11.98, 10.42], [-0.94, 13.62, 11.19], [-0.94, 9.12, 12.07], [-2.82, 10.87, 12.69], [4.69, 6.39, 13.76], [-0.94, 13.6, 14.37], [-0.94, 9.13, 15.25], [4.69, 7.49, 16.02], [-2.82, 11.98, 16.69], [-0.94, 14.89, 16.8], [-0.94, 10.42, 17.48], [4.69, 8.78, 18.25], [-2.82, 13.26, 19.12], [-0.94, 11.51, 19.74], [-0.94, 15.99, 20.81], [4.69, 8.78, 21.43], [-2.82, 13.25, 22.3], [-0.94, 14.9, 23.07], [-0.94, 10.41, 23.74], [4.69, 7.5, 23.85], [-2.82, 11.97, 24.53], [-0.94, 13.61, 25.3], [-0.94, 9.12, 26.17], [-2.82, 10.87, 26.79], [4.69, 6.39, 27.86], [-0.94, 13.6, 28.48], [-0.97, 9.37, 29.05], [4.7, 7.66, 30.09], [-2.89, 12.09, 30.85], [-0.66, 14.98, 31.87], [-1.1, 10.31, 31.4], [4.5, 8.3, 35.28], [-2.86, 13.7, 32.84], [-1.1, 12.01, 33.96], [2.81, 7.04, 6.69], [0.94, 8.74, 7.41], [0.93, 4.22, 8.16], [2.81, 5.85, 8.9], [-4.7, 10.4, 9.67], [0.94, 7.45, 9.7], [0.94, 3.03, 10.42], [2.82, 4.66, 11.19], [-4.69, 9.12, 12.07], [0.94, 1.92, 12.69], [0.94, 6.39, 13.76], [2.82, 4.65, 14.37], [-4.69, 9.13, 15.25], [0.94, 7.49, 16.02], [0.94, 3.02, 16.69], [2.82, 5.93, 16.8], [-4.69, 10.42, 17.48], [0.94, 8.78, 18.25], [0.94, 4.31, 19.12], [-4.69, 11.51, 19.74], [2.82, 7.04, 20.81], [0.94, 8.78, 21.43], [0.94, 4.3, 22.3], [2.82, 5.94, 23.07], [-4.69, 10.41, 23.74], [0.94, 7.5, 23.85], [0.94, 3.01, 24.53], [2.82, 4.65, 25.3], [-4.69, 9.12, 26.17], [0.94, 1.92, 26.79], [0.94, 6.39, 27.86], [2.82, 4.65, 28.48], [-4.73, 9.42, 28.98], [0.86, 7.75, 30.04], [0.72, 3.02, 31.22], [2.46, 6.08, 32.0], [-4.79, 10.43, 31.84], [1.03, 8.06, 34.29], [2.46, 3.28, 34.16], [-3.03, 10.15, 36.1], [-4.7, 7.04, 6.69], [-6.57, 8.74, 7.41], [0.93, 13.17, 8.16], [-4.7, 5.85, 8.9], [2.81, 10.4, 9.67], [0.94, 16.4, 9.7], [0.94, 11.98, 10.42], [2.82, 13.62, 11.19], [2.82, 9.12, 12.07], [0.94, 10.87, 12.69], [0.94, 15.35, 13.76], [2.82, 13.6, 14.37], [2.82, 9.13, 15.25], [0.94, 16.44, 16.02], [0.94, 11.98, 16.69], [-4.69, 5.93, 16.8], [2.82, 10.42, 17.48], [-6.57, 8.78, 18.25], [0.94, 13.26, 19.12], [2.82, 11.51, 19.74], [-4.69, 7.04, 20.81], [-6.57, 8.78, 21.43], [0.94, 13.25, 22.3], [-4.69, 5.94, 23.07], [2.82, 10.41, 23.74], [0.94, 16.45, 23.85], [0.94, 11.97, 24.53], [2.82, 13.61, 25.3], [2.82, 9.12, 26.17], [0.94, 10.87, 26.79], [0.94, 15.35, 27.86], [2.82, 13.6, 28.48], [2.83, 9.18, 29.17], [1.07, 16.84, 30.0], [0.9, 11.8, 30.83], [-4.7, 5.74, 31.03], [2.76, 10.11, 31.58], [2.23, 16.11, 34.55], [1.23, 13.52, 32.7], [3.27, 11.45, 35.51], [-0.94, 7.04, 6.69], [-2.82, 8.74, 7.41], [-2.82, 4.22, 8.16], [-0.94, 5.85, 8.9], [-0.94, 1.44, 9.67], [-2.82, 7.45, 9.7], [4.69, 11.98, 10.42], [-0.94, 4.66, 11.19], [6.57, 9.12, 12.07], [4.69, 10.87, 12.69], [-2.82, 6.39, 13.76], [-0.94, 4.65, 14.37], [6.57, 9.13, 15.25], [-2.82, 7.49, 16.02], [4.69, 11.98, 16.69], [-0.94, 5.93, 16.8], [-0.94, 1.46, 17.48], [-2.82, 8.78, 18.25], [-2.82, 4.31, 19.12], [-0.94, 2.56, 19.74], [-0.94, 7.04, 20.81], [-2.82, 8.78, 21.43], [-2.82, 4.3, 22.3], [-0.94, 5.94, 23.07], [-0.94, 1.45, 23.74], [-2.82, 7.5, 23.85], [4.69, 11.97, 24.53], [-0.94, 4.65, 25.3], [6.57, 9.12, 26.17], [4.69, 10.87, 26.79], [-2.82, 6.39, 27.86], [-0.94, 4.65, 28.48], [6.55, 9.23, 29.19], [-2.92, 7.9, 29.99], [4.66, 11.54, 30.51], [-1.06, 5.78, 30.94], [-0.93, 1.18, 31.63], [-1.99, 6.97, 34.21], [-2.86, 4.43, 32.09], [-1.15, 4.1, 35.56], [1.05, 2.73, 45.29], [1.58, 5.93, 44.3], [-0.56, 2.1, 42.43], [-0.03, 5.3, 41.42], [0.98, 2.84, 39.64], [1.83, 6.05, 38.5], [-1.79, 1.54, 36.2], [0.18, 5.09, 33.07], [-4.32, 6.57, 45.29], [-3.78, 9.77, 44.3], [1.59, 14.89, 42.43], [-5.39, 9.13, 41.42], [-4.41, 6.55, 39.38], [-4.03, 10.05, 38.55], [1.07, 15.24, 36.72], [-5.67, 9.58, 35.33], [5.34, 10.41, 45.29], [-1.64, 4.65, 44.3], [3.73, 9.77, 42.43], [-3.25, 4.02, 41.42], [5.26, 10.43, 39.5], [-1.66, 4.6, 38.33], [2.14, 9.26, 36.33], [3.89, 13.88, 34.94], [-0.03, 14.25, 45.29], [-7.0, 8.49, 44.3], [-1.63, 13.61, 42.43], [6.41, 7.85, 41.42], [-0.1, 13.99, 39.34], [-7.06, 8.85, 38.41], [-2.63, 12.77, 36.1], [-0.93, 16.14, 34.26], [2.12, 9.13, 45.29], [2.65, 12.33, 44.3], [0.51, 8.49, 42.43], [1.04, 11.69, 41.42], [2.11, 9.14, 39.53], [2.7, 12.26, 38.23], [-0.22, 6.67, 36.21], [0.78, 12.29, 35.63], [-3.25, 12.97, 45.29], [4.8, 7.21, 44.3], [2.66, 3.38, 42.43], [3.19, 6.57, 41.42], [-3.23, 13.06, 39.44], [4.91, 7.32, 37.86], [1.21, 3.64, 36.64], [2.9, 6.28, 34.71], [-1.1, 7.85, 45.29], [-0.56, 11.05, 44.3], [-2.71, 7.22, 42.43], [-2.17, 10.41, 41.42], [-1.14, 7.71, 39.43], [-0.67, 10.61, 38.07], [-3.22, 7.63, 36.53], [-1.11, 9.49, 34.46]], "largest_force_eV_per_A": 0.282}, "notes_on_the_results": {"warnings": ["The Fermi level has reached r²SCAN's own conduction band, whose carriers hold it back, so the barriers are less sure. The edges are read just behind the relaxed atoms.", "The joined cell has rearranged, moving an atom of S in Sn₂S₃ by 3.1 Å and an atom of Lu in Lu by 2.4 Å, and another search could end elsewhere.", "The crystals have begun to react or mix, and the values include that. These atoms have lost at least half of their shortest bonds to their own crystal, and are bonded to the other: 7 S of Sn₂S₃ (from Sn to Lu), 2 Sn of Sn₂S₃ (from S to Lu) and 1 Lu of Lu (from Lu to S).", "In the joined cell, through much of the slab of Lu, some distances between neighbours have changed by about 0.5 Å beyond any strain, so it may no longer have the structure that is named.", "Relaxation hadn't settled in the joined cell (0.28 eV/Å)."]}, "run_times": ["structure search with the learned potential PET-MAD and D3 (216 atoms): 544 s on 16 vCPUs (Intel Xeon).", "r²SCAN+rVV10 potentials and edges of a bulk crystal in our DFT code (20 atoms): 20 s on 16 vCPUs (AMD EPYC).", "HSE06 band edges of a bulk crystal in our DFT code (20 atoms): 7 s on 60 vCPUs (AMD EPYC).", "r²SCAN+rVV10 relaxation of a slab in our DFT code, 4 runs (56 to 216 atoms): 170 to 14,403 s each on 16 vCPUs (AMD EPYC, Intel Xeon).", "r²SCAN+rVV10 single point of a slab in our DFT code (216 atoms): 9,318 s on 60 vCPUs (Intel Xeon).", "r²SCAN+rVV10 relaxation of a slab in our DFT code (160 atoms): 155 s on 16 vCPUs (AMD EPYC).", "r²SCAN+rVV10 single point of a slab in our DFT code (160 atoms): 113 s on 60 vCPUs (AMD EPYC).", "r²SCAN+rVV10 single point of a slab in our DFT code (56 atoms): 342 s on 16 vCPUs (AMD EPYC)."]}